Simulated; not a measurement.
{"formula": "Sr5Ga2F16", "space_group": "Ccce", "property": "orbital make-up of the electronic states", "method": {"name": "r²SCAN, with Löwdin's projections of the states", "program": "our DFT code", "known_error": "In our tests on 61 crystals, our DFT code and VASP agreed within 0.05 eV on a centre and 1 point on a share nine times in ten, but another choice of orbitals often changes a share by 10 to 60% of itself, and typically moves a centre by 0.1 eV, or by 0.3 for an early metal's d and 0.7 for a metal's p."}, "notes": ["Our DFT code projects the states on free atoms' orbitals, made orthogonal by Löwdin's method, and our own script averages over energy, so counts and shares are approximate.", "A shell's centre is the mean energy of the middle 80% of its filled states, over all its element's atoms, and its marks are the means around their 10% and 90% points. Its count includes its share of the bonds, so a formally empty shell has one too.", "What a shell has below the lowest energy that is counted, as in the 2s bands of N, O and F, is left out, so its count can be short.", "Energies are from the valence-band top, and states are counted down to −12 eV, or −17 for Ga 4s. A shell may have gaps between its marks, so its centre is a mean and needn't be a level. Weight in a distant band can pull a mark far out, and the centre too.", "The shares of the highest filled and the lowest empty state are means over any states that are degenerate with them. Those within 0.3 eV can differ, since a flatter band nearby can outweigh that state.", "The empty d shell of Sr is projected on for the shares, and not for the counts.", "The d shell of Sr is wide enough to take in part of the neighbours' states, so its weight in the filled states can be too high.", "The remaining notes are on the crystal's structure and ground state.", "The gap of a halide in r²SCAN is typically 25 to 35% too narrow, by our tests."], "caution": "Some of these results are doubtful; see the notes after them.", "structure": {"origin_choice": 2, "cell": {"a": 7.525, "b": 12.625, "c": 14.233}, "sites": [["Sr", "4a", 0, 0.25, 0.25], ["Sr", "8g", 0, 0.25, 0.5335], ["Sr", "8h", 0.25, 0, 0.118], ["Ga", "8h", 0.25, 0, 0.3678], ["F", "16i", 0.0428, 0.0871, 0.8694], ["F", "16i", 0.1405, 0.0816, 0.4625], ["F", "16i", 0.167, 0.0872, 0.2715], ["F", "16i", 0.1894, 0.198, 0.1011]], "relaxed_in": "r²SCAN", "starting_structure": "a guess, made by putting other elements into another crystal's structure, and relaxing or resizing it with learned potentials"}, "values": {"filled_shells": {"Ga 4s": {"electrons_per_atom": 0.4, "centre_eV": -4.75, "lower_mark_eV": -4.9, "upper_mark_eV": -4.7}, "Ga 4p": {"electrons_per_atom": 0.5, "centre_eV": -2.91, "lower_mark_eV": -3.2, "upper_mark_eV": -1.9}, "F 2p": {"electrons_per_atom": 5.7, "centre_eV": -1.15, "lower_mark_eV": -3.0, "upper_mark_eV": -0.2}}, "shares_within_0.3_eV_of_the_valence_band_top_percent": {"F 2p": 97, "Sr 4d": 1, "the rest": 1}, "shares_within_0.3_eV_of_the_conduction_band_bottom_percent": {"Ga 4s": 16, "F 2p": 6, "Sr 4d": 3, "the rest": 75}, "shares_of_the_highest_filled_state_percent": {"F 2p": 98, "the rest": 1}, "shares_of_the_lowest_empty_state_percent": {"Ga 4s": 15, "F 2p": 4, "Sr 4d": 2, "the rest": 79}}, "ground_state": {"method": "r²SCAN", "program": "our DFT code", "energy_above_hull_meV_per_atom": 4, "magnetic_order": "none"}, "notes_on_the_results": {"notes": ["The rest of the states lies in shells that aren't named, such as most elements' outer s, or in no orbital, as between the atoms. At the conduction-band bottom it is so large that the named shells are a poor description. Most metals' empty p shells aren't projected on, so their neighbours' counts and shares take in part of that weight."]}, "run_times": {"this_property": ["Our DFT code, r²SCAN single point with density of states, 2 runs (46 atoms, 48 k-points, 324-point k-mesh for the density of states): 1.9 to 2.2 min each on 16 vCPUs (AMD EPYC).", "Of these, the runs added for the analysis of the shells (methods run: r²SCAN) used 35 vCPU-minutes.", "Of these, the runs added for the analysis of the band edges (methods run: r²SCAN) used 30 vCPU-minutes.", "A calculation may also rest on runs that weren't added for it."]}}